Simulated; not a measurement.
{"formula": "Sr2V2O7", "space_group": "P-1", "property": "elastic stiffness", "method": {"name": "r²SCAN, from the stresses under strains of about 1% with the atoms relaxed, at 0 K", "program": "dft", "known_error": "In our tests of r²SCAN on semiconductors and insulators without moments, the bulk modulus was typically 6% from the measured one (167 crystals), and the shear modulus 4%, mostly too high (57)."}, "notes": ["The constants are the independent ones, in Voigt's notation, with x along a and y in the plane of a and b.", "The first three moduli are a polycrystal's, as Hill's means of Reuss's and Voigt's bounds, and they give the sound speeds and the Debye temperature. The hydrostatic bulk modulus is a single crystal's, in the limit of zero pressure. The minimum conductivity is Cahill's estimate of what vibrations alone would carry in the same solid fully disordered, at high temperature, and isn't the crystal's.", "An elastically stable crystal can still have unstable vibrations.", "The remaining notes are on the crystal's structure and ground state.", "A crystal with this formula and space group has been made, but this one began from another, predicted structure, and needn't have the same arrangement of atoms.", "In our tests on thirteen oxides of pentavalent V, the gap in r²SCAN was from 13% narrower than the measured one to 30% wider, and more often wider."], "caution": "The crystal's structure or ground state is in some doubt; see the notes after the results.", "values": {"bulk_modulus_GPa": 75.9, "shear_modulus_GPa": 36.9, "young_modulus_GPa": 95.2, "poisson_ratio": 0.29, "elastically_stable": true, "elastic_constants_GPa": {"C11": 165, "C12": 42.3, "C13": 50.5, "C22": 141, "C23": 42.5, "C33": 127, "C44": 21.7, "C55": 42.0, "C66": 35.0, "C14": 2.5, "C15": -17.2, "C16": -13.1, "C24": 3.0, "C25": -0.5, "C26": -11.6, "C34": -0.7, "C35": 4.0, "C36": -8.5, "C45": -4.3, "C46": -2.9, "C56": -0.8}, "density_g_per_cm3": 4.1, "hydrostatic_bulk_modulus_GPa": 73.7, "bulk_modulus_bounds_GPa": [73.7, 78.2], "shear_modulus_bounds_GPa": [34.2, 39.6], "universal_anisotropy_index": 0.86, "bulk_over_shear_modulus": 2.06, "young_moduli_along_x_y_z_GPa": [130, 120, 103], "linear_compressibilities_along_x_y_z_per_TPa": [3.76, 4.82, 4.99], "longitudinal_sound_speed_km_per_s": 5.53, "transverse_sound_speed_km_per_s": 3.0, "mean_sound_speed_km_per_s": 3.35, "debye_temperature_K": 410, "minimum_lattice_thermal_conductivity_W_per_m_K": 1.1}, "structure": {"cell": {"a": 6.844, "b": 7.13, "c": 7.233, "alpha": 88.55, "beta": 63.9, "gamma": 84.57}, "sites": [["Sr", "2i", 0.2142, 0.4235, 0.2256], ["Sr", "2i", 0.2486, 0.8496, 0.8225], ["V", "2i", 0.2193, 0.9405, 0.3467], ["V", "2i", 0.3191, 0.3382, 0.7292], ["O", "2i", 0.0319, 0.9031, 0.6233], ["O", "2i", 0.1496, 0.212, 0.9305], ["O", "2i", 0.1827, 0.4378, 0.599], ["O", "2i", 0.2351, 0.7798, 0.1798], ["O", "2i", 0.3848, 0.1087, 0.2311], ["O", "2i", 0.3891, 0.5122, 0.8412], ["O", "2i", 0.448, 0.8088, 0.4254]], "relaxed_in": "r²SCAN", "starting_structure": "a guess, made by putting other elements into another crystal's structure, and relaxing or resizing it with learned potentials"}, "ground_state": {"method": "r²SCAN", "program": "dft", "energy_above_hull_meV_per_atom": 14, "magnetic_order": "none"}, "notes_on_the_results": {"notes": ["The remaining notes are on the crystal's structure and ground state.", "The crystal lies 14 meV per atom above another structure of this formula, in space group P4_1."]}, "run_times": {"this_property": ["r²SCAN relaxation in a fixed cell for the elastic constants, 13 runs (22 atoms, 64 k-points): from 17 s (3 steps) to 33 s (6 steps) on 16 vCPUs (AMD EPYC), summing to 5.5 min."]}}